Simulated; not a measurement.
{"material": "P-4m2 AlGaAs₂(100) [zincblende (110)] on Fm-3m PbS(100)", "family": "junctions of semiconductors and insulators", "design": {"substrate": "PbS", "film": "AlGaAs2", "fit": 1}, "method": "One abrupt interface between two stoichiometric slabs in vacuum, at 0 K, with the film strained to the substrate. Indices are on the axes of each space group's standard setting. Each crystal was relaxed beforehand in r²SCAN+rVV10 in VASP. The learned potential PET-MAD ranked its faces and endings, and with D3 chose the arrangement, and but for magnetic metals and some other magnets set the film's thinning and inner displacements and each slab's far face, which DFT holds as they are. r²SCAN+rVV10 in our DFT code (PAW, 480 eV, dipole correction) relaxed up to 6 Å on each side of the interface, and the same atoms of each slab alone, for up to three pairs of endings. The values are those of the pair with the highest work of separation less the cost of its two cuts, which is the potential's less what the bare slabs gain in DFT. Band edges are those of the unstrained bulk crystals in HSE06, plus any spin–orbit shift, lined up by the atoms' potentials in each slab's middle, and followed to the interface along any field there. The spin–orbit shifts of PbS are HSE06's own, on that build. They're how far the whole zone's edges move, against the mean potential, when the coupling is turned on. The spin–orbit shifts of AlGaAs₂ are from r²SCAN in VASP.", "check_against_measurements": {"summary": "The valence offsets were compared with published measurements on 103 pairs, whatever face was measured, and the conduction offsets on 40, many of them derived from measured gaps. They were 0.91 and 0.93 eV off (root mean square). Half of the valence offsets were within 0.38 eV, but 19 missed by over 1 eV, and the worst by 3.9 eV. Sorted afterwards, those with a face that is said to be made neutral by a partly filled plane, or with a warning of a field, did no better than predicting no change, and those with a gap of over 6 eV were about 1.2 eV off. The work and the dipole are unchecked. About a fifth of the library was added after this comparison: most of its magnets, ordered alloys and semimetals, every crystal of over 24 atoms, and those with Pr, Nd or a noble gas.", "properties": {"valence offset": {"bar": "missed, with a mean error in a change of 0.92 eV, against a bar of 0.35 and 1.76 for predicting no change", "least_change_taken_as_resolved": "0.95 eV"}, "conduction offset": {"bar": "missed, with a mean error in a change of 0.70 eV, against a bar of 0.35 and 1.42 for predicting no change", "least_change_taken_as_resolved": "0.95 eV"}}}, "known_limit": "Our DFT code often warns that a k-mesh, which is shifted off Γ, lacks the crystal's symmetry. For 107 bulk crystals with that warning, the HSE06 gaps were within 0.1 eV of VASP's. Its effect on the slabs is untested.", "warnings": ["Under this face, AlGaAs₂'s ordered cell has planes with unlike shares of Ga and Al, where a random alloy's are alike. So its bare levels and the values belong to this ordering and ending, and needn't be the alloy's.", "AlGaAs₂ is a small ordered cell, which stands for a crystal whose mixed atoms are usually disordered. Its gap and band edges may differ from a random one's by a few tenths of an eV.", "Nothing tests how far the two crystals would react in time, or whether this interface could be grown. Other faces, endings or oxygen contents can give very different values."], "caution": "Some of these results are doubtful; see the notes after them.", "substrate": {"formula": "PbS", "space_group": "Fm-3m", "lattice_lengths_A": [5.944, 5.944, 5.944], "face": "(100)", "cells_in_the_ending": 1, "outer_planes_before_relaxing": "PbS, PbS at 3.0 Å", "on_the_relaxed_bare_face": "each element's outermost atom lies at a depth of 0.0 Å for Pb and 0.0 Å for S", "hse06_gap_eV": 0.3, "r2scan_rvv10_gap_without_spin_orbit_coupling_eV": 0.59, "spin_orbit_coupling_included": true, "bare_ionisation_energy_eV": 4.41, "bare_electron_affinity_eV": 4.1}, "film": {"formula": "AlGaAs2", "space_group": "P-4m2", "lattice_lengths_A": [3.996, 3.996, 5.672], "face": "(100)", "cells_in_the_ending": 1, "outer_planes_before_relaxing": "AlAs, GaAs at 2.0 Å", "on_the_relaxed_bare_face": "each element's outermost atom lies at a depth of 0.0 Å for As, 0.7 Å for Al and 2.1 Å for Ga", "note": "The lattice lengths are the unstrained crystal's, and the bare levels the strained film's.", "hse06_gap_eV": 1.75, "r2scan_rvv10_gap_without_spin_orbit_coupling_eV": 1.46, "spin_orbit_coupling_included": true, "bare_ionisation_energy_eV": 5.5, "bare_electron_affinity_eV": 3.75}, "fit": "3 cells of AlGaAs₂(100) on 4 of PbS(100), with [001] along [001], in 70.7 Å² and 136 atoms; the film is strained by +4.8% and −0.8% in the plane and −1.4% along its normal", "values": {"valence_offset_eV": 0.09, "conduction_offset_eV": 1.54, "work_of_separation_J_per_m2": 0.51, "shortest_distance_across_A": 2.36, "interface_dipole_eV": 1.19, "alignment": "between types I and II, as the two valence edges are nearly level"}, "standard_errors": {}, "definitions": {"valence_offset_eV": "The film's valence edge less the substrate's.", "conduction_offset_eV": "The film's conduction edge less the substrate's.", "work_of_separation_J_per_m2": "The energy to part the interface into two relaxed slabs, with the film still strained.", "shortest_distance_across_A": "The shortest distance between an atom of the substrate and one of the film.", "interface_dipole_eV": "How far joining raises the film's levels against the substrate's, from where a common vacuum level puts them."}, "search": ["the learned potential PET-MAD, with D3's dispersion, relaxed 32 placings of 2 pairs of endings, and has a work of separation of 0.49 J/m² for this one", "PbS ends, before relaxing and in one cell of its face, in PbS, PbS at 3.0 Å", "AlGaAs₂ ends, before relaxing and in one cell of its face, in AlAs, GaAs at 2.0 Å", "AlGaAs₂'s indices are on its ordered cell's axes, and its (100) is the (110) face of its parent zincblende"], "other_endings": ["in the same DFT with AlGaAs₂ ending in GaAs, AlAs at 2.0 Å, which ranks 0.15 J/m² behind: valence offset −0.36 eV, conduction offset +1.09 eV, dipole +0.82 eV and work of separation 0.36 J/m², with a bare ionisation energy of 5.59 eV for AlGaAs₂ and Ga–S nearest across (its joined cell's furthest atom, of S, moved 1.03 Å)"], "bonding": "shortest distance across 2.36 Å (Al–S, the film's atom first); contacts within 1.17 times their covalent radii and 0.7 Å of both atoms' shortest: Al–S 2.8 per nm² at 2.36–2.39 Å, As–Pb 2.8 per nm² at 2.94–3.08 Å", "structure": {"cell_A": [[4.203, 4.203, 0.0], [-8.407, 8.407, 0.0], [0.0, 0.0, 60.48]], "symbols": "Pb S Pb S Pb S Pb S Pb S Pb S Pb S Pb S Pb S Pb S Pb S Pb S Pb S Pb S Pb S Pb S Pb S Pb S Pb S Pb S Pb S Pb S Pb S Pb S Pb S Pb S Pb S Pb S Pb S Pb S Pb S Pb S Ga As Al As Ga As Al As Ga As Al As Ga As Al As Ga As Al As Ga As Al As Ga As Al As Ga As Al As Ga As Al As Ga As Al As Ga As Al As Ga As Al As Ga As Al As Ga As Al As Ga As Al As Ga As Al As Ga As Al As Ga As Al As", "substrate_atoms": 64, "positions_from_the_learned_potential_A": [[-2.1, 6.31, 7.52], [-4.2, 4.21, 7.56], [-4.2, 4.2, 10.34], [-2.1, 6.3, 10.3], [-2.1, 6.3, 13.45], [-4.2, 4.2, 13.45], [0.0, 8.41, 16.42], [-2.1, 6.3, 16.42], [-2.1, 6.3, 19.39], [0.0, 8.41, 19.39], [0.0, 8.41, 22.36], [-2.1, 6.3, 22.36], [-2.08, 6.28, 25.44], [-0.07, 8.48, 25.65], [-4.08, 4.46, 28.49], [-2.07, 6.19, 28.18], [-6.3, 6.31, 7.52], [-4.2, 8.41, 7.56], [-4.2, 8.4, 10.34], [-6.3, 6.3, 10.3], [-6.3, 6.3, 13.45], [-4.2, 8.41, 13.45], [-4.2, 8.41, 16.42], [-6.3, 6.3, 16.42], [-2.1, 10.51, 19.39], [-4.2, 8.41, 19.39], [-4.2, 8.41, 22.36], [-2.1, 10.51, 22.36], [-6.25, 6.35, 25.24], [-4.25, 8.3, 25.34], [-4.02, 8.59, 28.44], [-5.9, 6.7, 28.98], [-6.3, 10.51, 7.52], [0.01, 0.01, 7.56], [-8.4, 8.4, 10.34], [-6.3, 10.51, 10.3], [2.1, 2.1, 13.45], [0.0, 0.0, 13.45], [0.0, 0.0, 16.42], [2.1, 2.1, 16.42], [-6.3, 10.51, 19.39], [0.0, 0.0, 19.39], [0.0, 0.0, 22.36], [-6.3, 10.51, 22.36], [-6.32, 10.49, 25.38], [4.13, 4.26, 25.31], [-8.25, 8.47, 28.21], [-6.29, 10.38, 28.07], [-2.1, 2.1, 7.52], [0.01, 4.21, 7.56], [0.0, 4.2, 10.34], [-2.1, 2.1, 10.3], [-2.1, 2.1, 13.45], [0.0, 4.2, 13.45], [-0.0, 4.2, 16.42], [-2.1, 2.1, 16.42], [2.1, 6.3, 19.39], [-0.0, 4.2, 19.39], [-0.0, 4.2, 22.36], [-2.1, 2.1, 22.36], [-2.03, 2.13, 25.24], [-0.08, 4.1, 25.29], [0.17, 4.38, 28.53], [-1.48, 2.23, 29.03], [-6.51, 9.97, 52.28], [-0.36, 2.11, 52.96], [2.9, 5.36, 50.89], [-5.15, 11.33, 50.79], [-6.23, 10.25, 48.82], [-0.28, 2.19, 48.85], [2.89, 5.36, 46.87], [-5.16, 11.32, 46.87], [-6.23, 10.27, 44.9], [-0.27, 2.22, 44.9], [2.89, 5.36, 42.93], [-5.16, 11.32, 42.93], [-6.23, 10.27, 40.96], [-0.27, 2.22, 40.96], [2.89, 5.36, 38.99], [-5.16, 11.32, 38.99], [-6.23, 10.27, 37.02], [-0.27, 2.22, 37.02], [2.91, 5.36, 35.03], [-5.17, 11.32, 35.04], [-6.13, 10.37, 32.95], [-0.22, 2.22, 33.05], [2.76, 5.44, 31.17], [-5.02, 11.47, 31.02], [-0.91, 4.36, 52.28], [-3.16, 4.92, 52.96], [0.1, 8.17, 50.89], [0.45, 5.72, 50.79], [-0.62, 4.65, 48.82], [-3.08, 4.99, 48.85], [0.08, 8.16, 46.87], [0.44, 5.71, 46.87], [-0.62, 4.67, 44.9], [-3.07, 5.02, 44.9], [0.08, 8.16, 42.93], [0.44, 5.71, 42.93], [-0.62, 4.67, 40.96], [-3.07, 5.02, 40.96], [0.08, 8.16, 38.99], [0.44, 5.71, 38.99], [-0.62, 4.67, 37.02], [-3.07, 5.02, 37.02], [0.05, 8.15, 35.1], [0.44, 5.72, 35.08], [-0.67, 4.6, 33.18], [-3.11, 5.01, 33.13], [-0.27, 7.86, 31.63], [0.32, 5.58, 31.22], [-3.71, 7.17, 52.28], [-5.96, 7.72, 52.96], [-2.71, 10.97, 50.89], [-2.35, 8.53, 50.79], [-3.42, 7.45, 48.82], [-5.88, 7.79, 48.85], [-2.72, 10.96, 46.87], [-2.36, 8.52, 46.87], [-3.42, 7.47, 44.9], [-5.87, 7.82, 44.9], [-2.72, 10.96, 42.93], [-2.36, 8.52, 42.93], [-3.42, 7.47, 40.96], [-5.87, 7.82, 40.96], [-2.72, 10.96, 38.99], [-2.36, 8.52, 38.99], [-3.42, 7.47, 37.02], [-5.87, 7.82, 37.02], [-2.73, 11.01, 35.02], [-2.38, 8.54, 35.08], [-3.47, 7.46, 33.16], [-5.86, 7.88, 33.04], [-2.66, 10.87, 31.17], [-2.54, 8.44, 31.15]], "relaxed_positions_A": [[-2.1, 6.31, 7.52], [-4.2, 4.21, 7.56], [-4.2, 4.2, 10.34], [-2.1, 6.3, 10.3], [-2.1, 6.3, 13.45], [-4.2, 4.2, 13.45], [0.0, 8.41, 16.42], [-2.1, 6.3, 16.42], [-2.1, 6.3, 19.39], [0.0, 8.41, 19.39], [0.0, 8.41, 22.36], [-2.1, 6.3, 22.36], [-2.06, 6.3, 25.45], [-0.09, 8.46, 25.64], [-4.07, 4.46, 28.47], [-2.06, 6.21, 28.18], [-6.3, 6.31, 7.52], [-4.2, 8.41, 7.56], [-4.2, 8.4, 10.34], [-6.3, 6.3, 10.3], [-6.3, 6.3, 13.45], [-4.2, 8.41, 13.45], [-4.2, 8.41, 16.42], [-6.3, 6.3, 16.42], [-2.1, 10.51, 19.39], [-4.2, 8.41, 19.39], [-4.2, 8.41, 22.36], [-2.1, 10.51, 22.36], [-6.25, 6.36, 25.25], [-4.25, 8.32, 25.32], [-4.02, 8.64, 28.45], [-5.9, 6.7, 28.99], [-6.3, 10.51, 7.52], [0.01, 0.01, 7.56], [-8.4, 8.4, 10.34], [-6.3, 10.51, 10.3], [2.1, 2.1, 13.45], [0.0, 0.0, 13.45], [0.0, 0.0, 16.42], [2.1, 2.1, 16.42], [-6.3, 10.51, 19.39], [0.0, 0.0, 19.39], [0.0, 0.0, 22.36], [-6.3, 10.51, 22.36], [-6.31, 10.5, 25.37], [4.12, 4.24, 25.29], [-8.25, 8.48, 28.19], [-6.28, 10.41, 28.06], [-2.1, 2.1, 7.52], [0.01, 4.21, 7.56], [0.0, 4.2, 10.34], [-2.1, 2.1, 10.3], [-2.1, 2.1, 13.45], [0.0, 4.2, 13.45], [0.0, 4.2, 16.42], [-2.1, 2.1, 16.42], [2.1, 6.3, 19.39], [0.0, 4.2, 19.39], [0.0, 4.2, 22.36], [-2.1, 2.1, 22.36], [-2.03, 2.13, 25.24], [-0.07, 4.13, 25.27], [0.19, 4.4, 28.53], [-1.48, 2.24, 29.04], [-6.51, 9.98, 52.29], [-0.35, 2.12, 52.97], [2.9, 5.37, 50.9], [-5.15, 11.33, 50.8], [-6.22, 10.26, 48.83], [-0.28, 2.2, 48.86], [2.89, 5.37, 46.88], [-5.16, 11.33, 46.88], [-6.22, 10.28, 44.91], [-0.27, 2.22, 44.91], [2.89, 5.37, 42.94], [-5.16, 11.33, 42.94], [-6.22, 10.28, 40.97], [-0.27, 2.22, 40.97], [2.89, 5.37, 39.0], [-5.16, 11.33, 39.0], [-6.22, 10.28, 37.03], [-0.27, 2.22, 37.03], [2.92, 5.36, 35.03], [-5.17, 11.32, 35.05], [-6.12, 10.38, 32.96], [-0.21, 2.22, 33.05], [2.77, 5.43, 31.17], [-5.03, 11.45, 31.01], [-0.91, 4.37, 52.29], [-3.16, 4.92, 52.97], [0.1, 8.17, 50.9], [0.46, 5.73, 50.8], [-0.62, 4.66, 48.83], [-3.08, 5.0, 48.86], [0.09, 8.17, 46.88], [0.44, 5.72, 46.88], [-0.62, 4.67, 44.91], [-3.07, 5.03, 44.91], [0.09, 8.17, 42.94], [0.44, 5.72, 42.94], [-0.62, 4.67, 40.97], [-3.07, 5.03, 40.97], [0.09, 8.17, 39.0], [0.44, 5.72, 39.0], [-0.62, 4.67, 37.03], [-3.07, 5.03, 37.03], [0.05, 8.15, 35.1], [0.44, 5.72, 35.08], [-0.67, 4.59, 33.19], [-3.1, 5.01, 33.11], [-0.26, 7.85, 31.63], [0.33, 5.57, 31.22], [-3.71, 7.17, 52.29], [-5.96, 7.73, 52.97], [-2.7, 10.98, 50.9], [-2.35, 8.53, 50.8], [-3.42, 7.46, 48.83], [-5.88, 7.8, 48.86], [-2.71, 10.97, 46.88], [-2.36, 8.52, 46.88], [-3.42, 7.48, 44.91], [-5.87, 7.83, 44.91], [-2.71, 10.97, 42.94], [-2.36, 8.52, 42.94], [-3.42, 7.48, 40.97], [-5.87, 7.83, 40.97], [-2.71, 10.97, 39.0], [-2.36, 8.52, 39.0], [-3.42, 7.48, 37.03], [-5.87, 7.83, 37.03], [-2.72, 11.01, 35.02], [-2.37, 8.54, 35.08], [-3.47, 7.46, 33.16], [-5.85, 7.9, 33.04], [-2.65, 10.87, 31.17], [-2.53, 8.44, 31.14]], "largest_force_eV_per_A": 0.023}, "notes_on_the_results": {"warnings": ["Spin–orbit coupling may close or invert PbS's gap, so its edges may be out by a few tenths of an eV.", "The comparison with measurements had no search of the whole zone, and took every spin–orbit shift from r²SCAN, so it doesn't test how the edges of PbS are found here."]}, "run_times": ["structure search with the learned potential PET-MAD and D3 (136 atoms): 193 s on 16 vCPUs (Intel Xeon).", "r²SCAN+rVV10 potentials and edges of a bulk crystal in our DFT code, 2 runs (2 to 4 atoms): 5 to 7 s each on 16 vCPUs (AMD EPYC, Intel Xeon).", "HSE06 band edges of a bulk crystal in our DFT code, 2 runs (2 to 4 atoms): 8 to 9 s each on 16 vCPUs (AMD EPYC).", "r²SCAN+rVV10 relaxation of a slab in our DFT code, 5 runs (64 to 136 atoms): 51 to 446 s each on 16 vCPUs (Intel Xeon).", "r²SCAN+rVV10 single point of a slab in our DFT code, 5 runs (64 to 136 atoms): 15 to 147 s each on 16 vCPUs (AMD EPYC, Intel Xeon).", "HSE06 band edges of PbS, at listed points and over the zone, in our DFT code (2 atoms): 9 s on 16 vCPUs (AMD EPYC).", "HSE06 band edges of PbS over the zone, without and with spin–orbit coupling, each started from r²SCAN, in our DFT code (2 atoms): 54 s on 16 vCPUs (Intel Xeon).", "HSE06 band edges of AlGaAs₂, at listed points and over the zone, in our DFT code (4 atoms): 11 s on 16 vCPUs (AMD EPYC)."]}